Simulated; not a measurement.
{"series": "The (110) films of MoSi2 (C11b), with Cl on the upper face", "what_changes": "the thickness", "about": "These values are gathered from the members' own records, and the series may have further members that aren't given here. A pair of members is compared in the methods that have both. The methods disagree on it if two put it in opposite orders, each by more than any stated margin, and it's otherwise too close to tell if one is within that margin. Signs are counted likewise. A percentage is null where the mean size is within the margin. Agreement between methods doesn't show that they're right.", "quantities": [{"quantity": "the ballistic conductance per area along [1-1-1], in 1/(fΩ m²)", "methods_and_checks": ["Plane-wave DFT in VASP, for perfect, free-standing cuts through the crystal, relaxed in r²SCAN, and scaled to each other method's lattice. The cover has one atom in each repeat of the bare film, or 5.6 per nm². It's perfectly ordered, so it changes the bands but scatters nothing. Its atoms lie 4.5 Å apart, in rows that are 3.9 Å apart and run at 60° to [1-1-1] and 60° to [1-10]. Sizes are nominal. The ballistic conductance counts the open channels at 300 K, and isn't a resistivity. It hasn't been checked against measurements."], "members": [{"member": "0.68 nm, of Mo3ClSi6", "r²SCAN": 0.627, "PBEsol": 0.672, "RPBE": 0.639}, {"member": "1.13 nm, of Mo5ClSi10", "r²SCAN": 0.376, "PBEsol": 0.405, "RPBE": 0.385}], "agreement": {"margin": 0.004, "all methods": {"on_each_member's_sign": {"agree": 2, "disagree": 0}, "on_each_pair's_order": {"agree": 1, "disagree": 0}}, "PBEsol against r²SCAN": {"on_each_member's_sign": {"agree": 2, "disagree": 0}, "on_each_pair's_order": {"agree": 1, "disagree": 0}, "mean_difference": 0.037, "mean_absolute_difference_as_percent_of_the_mean_size": 7.4, "mean_absolute_difference_in_changes_between_members_as_percent_of_their_mean_size": 6.4}, "RPBE against r²SCAN": {"on_each_member's_sign": {"agree": 2, "disagree": 0}, "on_each_pair's_order": {"agree": 1, "disagree": 0}, "mean_difference": 0.0105, "mean_absolute_difference_as_percent_of_the_mean_size": 2.1, "mean_absolute_difference_in_changes_between_members_as_percent_of_their_mean_size": 1.2}}}, {"quantity": "the ballistic conductance per area along [1-10], in 1/(fΩ m²)", "methods_and_checks": ["Plane-wave DFT in VASP, for perfect, free-standing cuts through the crystal, relaxed in r²SCAN, and scaled to each other method's lattice. The cover has one atom in each repeat of the bare film, or 5.6 per nm². It's perfectly ordered, so it changes the bands but scatters nothing. Its atoms lie 4.5 Å apart, in rows that are 3.9 Å apart and run at 60° to [1-1-1] and 60° to [1-10]. Sizes are nominal. The ballistic conductance counts the open channels at 300 K, and isn't a resistivity. It hasn't been checked against measurements."], "members": [{"member": "0.68 nm, of Mo3ClSi6", "r²SCAN": 0.632, "PBEsol": 0.667, "RPBE": 0.601}, {"member": "1.13 nm, of Mo5ClSi10", "r²SCAN": 0.356, "PBEsol": 0.394, "RPBE": 0.368}], "agreement": {"margin": 0.003, "all methods": {"on_each_member's_sign": {"agree": 2, "disagree": 0}, "on_each_pair's_order": {"agree": 1, "disagree": 0}}, "PBEsol against r²SCAN": {"on_each_member's_sign": {"agree": 2, "disagree": 0}, "on_each_pair's_order": {"agree": 1, "disagree": 0}, "mean_difference": 0.0365, "mean_absolute_difference_as_percent_of_the_mean_size": 7.4, "mean_absolute_difference_in_changes_between_members_as_percent_of_their_mean_size": 1.1}, "RPBE against r²SCAN": {"on_each_member's_sign": {"agree": 2, "disagree": 0}, "on_each_pair's_order": {"agree": 1, "disagree": 0}, "mean_difference": -0.0095, "mean_absolute_difference_as_percent_of_the_mean_size": 4.4, "mean_absolute_difference_in_changes_between_members_as_percent_of_their_mean_size": 15.6}}}, {"quantity": "the adsorption energy over half a molecule, in eV", "methods_and_checks": ["Plane-wave DFT in VASP, for perfect, free-standing cuts through the crystal, relaxed in r²SCAN, and scaled to each other method's lattice. The cover has one atom in each repeat of the bare film, or 5.6 per nm². It's perfectly ordered, so it changes the bands but scatters nothing. Its atoms lie 4.5 Å apart, in rows that are 3.9 Å apart and run at 60° to [1-1-1] and 60° to [1-10]. Sizes are nominal. The ballistic conductance counts the open channels at 300 K, and isn't a resistivity. It hasn't been checked against measurements."], "members": [{"member": "0.68 nm, of Mo3ClSi6", "r²SCAN": -2.0, "PBEsol": -1.93, "RPBE": -1.67}, {"member": "1.13 nm, of Mo5ClSi10", "r²SCAN": -2.06, "PBEsol": -2.0, "RPBE": -1.73}], "agreement": {"margin": 0.03, "all methods": {"on_each_member's_sign": {"agree": 2, "disagree": 0}, "on_each_pair's_order": {"agree": 1, "disagree": 0}}, "PBEsol against r²SCAN": {"on_each_member's_sign": {"agree": 2, "disagree": 0}, "on_each_pair's_order": {"agree": 1, "disagree": 0}, "mean_difference": 0.065, "mean_absolute_difference_as_percent_of_the_mean_size": 3.2, "mean_absolute_difference_in_changes_between_members_as_percent_of_their_mean_size": 16.7}, "RPBE against r²SCAN": {"on_each_member's_sign": {"agree": 2, "disagree": 0}, "on_each_pair's_order": {"agree": 1, "disagree": 0}, "mean_difference": 0.33, "mean_absolute_difference_as_percent_of_the_mean_size": 16.3, "mean_absolute_difference_in_changes_between_members_as_percent_of_their_mean_size": 0.0}}}]}